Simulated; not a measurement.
{"formula": "Lu4Hf3O12", "space_group": "P-1", "property": "elastic stiffness", "method": {"name": "r²SCAN, from the stresses under strains of about 1% with the atoms relaxed, at 0 K", "program": "dft", "known_error": "In our tests of r²SCAN on semiconductors and insulators without moments, the bulk modulus was typically 6% from the measured one (167 crystals), and the shear modulus 4%, mostly too high (57)."}, "notes": ["The constants are the independent ones, in Voigt's notation, with x along a and y in the plane of a and b.", "The first three moduli are a polycrystal's, as Hill's means of Reuss's and Voigt's bounds, and they give the sound speeds and the Debye temperature. The hydrostatic bulk modulus is a single crystal's, in the limit of zero pressure. The minimum conductivity is Cahill's estimate of what vibrations alone would carry in the same solid fully disordered, at high temperature, and isn't the crystal's.", "An elastically stable crystal can still have unstable vibrations.", "The values leave out spin–orbit coupling.", "The remaining notes are on the crystal's structure and ground state.", "The gap in r²SCAN is typically 20 to 30% too narrow, by our tests.", "With spin–orbit coupling a gap in r²SCAN is usually too narrow, so it needn't be nearer the real one than the gap without."], "values": {"bulk_modulus_GPa": 182, "shear_modulus_GPa": 86.7, "young_modulus_GPa": 224, "poisson_ratio": 0.29, "elastically_stable": true, "elastic_constants_GPa": {"C11": 292, "C12": 144, "C13": 136, "C22": 317, "C23": 120, "C33": 245, "C44": 94.9, "C55": 95.1, "C66": 105, "C14": -11.1, "C15": 4.3, "C16": 0.6, "C24": 4.2, "C25": -9.6, "C26": 7.6, "C34": 21.8, "C35": -4.6, "C36": -9.5, "C45": -0.1, "C46": 1.6, "C56": 5.9}, "density_g_per_cm3": 9.88, "hydrostatic_bulk_modulus_GPa": 180, "bulk_modulus_bounds_GPa": [180, 184], "shear_modulus_bounds_GPa": [84.1, 89.2], "universal_anisotropy_index": 0.32, "bulk_over_shear_modulus": 2.1, "young_moduli_along_x_y_z_GPa": [187, 228, 162], "linear_compressibilities_along_x_y_z_per_TPa": [1.44, 1.53, 2.58], "longitudinal_sound_speed_km_per_s": 5.49, "transverse_sound_speed_km_per_s": 2.96, "mean_sound_speed_km_per_s": 3.31, "debye_temperature_K": 423, "minimum_lattice_thermal_conductivity_W_per_m_K": 1.2}, "structure": {"cell": {"a": 6.237, "b": 6.259, "c": 6.438, "alpha": 99.86, "beta": 98.75, "gamma": 99.48}, "sites": [["Lu", "2i", 0.3063, 0.1349, 0.6112], ["Lu", "2i", 0.3882, 0.6986, 0.8662], ["Hf", "1a", 0, 0, 0], ["Hf", "2i", 0.1509, 0.6039, 0.3291], ["O", "2i", 0.0284, 0.6771, 0.8864], ["O", "2i", 0.0822, 0.9185, 0.3075], ["O", "2i", 0.1721, 0.4267, 0.5736], ["O", "2i", 0.3157, 0.0699, 0.941], ["O", "2i", 0.4142, 0.5812, 0.1787], ["O", "2i", 0.4149, 0.8116, 0.5681]], "relaxed_in": "r²SCAN", "starting_structure": "a guess, made by putting other elements into another crystal's structure, and relaxing or resizing it with learned potentials"}, "ground_state": {"method": "r²SCAN", "program": "dft", "energy_above_hull_meV_per_atom": 0, "magnetic_order": "none"}, "run_times": {"this_property": ["r²SCAN relaxation in a fixed cell for the elastic constants, 13 runs (19 atoms, 96 k-points): from 23 s (3 steps) to 51 s (5 steps) on 16 vCPUs (AMD EPYC), summing to 6.6 min."]}}